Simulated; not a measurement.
{"series": "Ions by the loss of X from Mo(CO)4X, in the gas", "what_changes": "the ligand X", "about": "These values are gathered from the members' own records, and the series may have further members that aren't given here. A pair of members is compared in the methods that have both. The methods disagree on it if two put it in opposite orders, each by more than any stated margin, and it's otherwise too close to tell if one is within that margin. Signs are counted likewise. A percentage is null where the mean size is within the margin. Agreement between methods doesn't show that they're right.", "quantities": [{"quantity": "the threshold at 0 K of dissociative attachment, with the electron on what is lost, in eV", "methods_and_checks": ["A threshold is the least energy that an electron has to bring for the parts at rest, with no barrier or resonance calculated, and a negative one means that the step gives out energy. Single points in PySCF, in a triple-zeta basis with diffuse functions (quadruple zeta for CCSD(T)), on ωB97X-D3(BJ) structures, with a shared spin–orbit shift and, unless the value is vertical, zero-point energy. A member may never have been made. Each ion has the lowest form that any start reached. Other isomers weren't searched for, and may lie lower. Thresholds of attachment aren't checked against measurements."], "members": [{"member": "e⁻ + MoH(CO)4 → Mo(CO)4 + H⁻ (X = H)", "ωB97M-V": 1.03, "PBE0-D3(BJ)": 1.06, "r²SCAN-D4": 0.98, "B2GP-PLYP-D3(BJ)": 1.0, "CCSD(T)": 0.96}, {"member": "e⁻ + MoCl(CO)4 → Mo(CO)4 + Cl⁻ (X = Cl)", "ωB97M-V": -0.32, "PBE0-D3(BJ)": -0.46, "r²SCAN-D4": -0.47, "B2GP-PLYP-D3(BJ)": -0.54}, {"member": "e⁻ + MoBr(CO)4 → Mo(CO)4 + Br⁻ (X = Br)", "ωB97M-V": -0.59, "PBE0-D3(BJ)": -0.72, "r²SCAN-D4": -0.74, "B2GP-PLYP-D3(BJ)": -0.75}], "agreement": {"margin": 0.05, "all methods": {"on_each_member's_sign": {"agree": 3, "disagree": 0}, "on_each_pair's_order": {"agree": 3, "disagree": 0}}, "PBE0-D3(BJ) against ωB97M-V": {"on_each_member's_sign": {"agree": 3, "disagree": 0}, "on_each_pair's_order": {"agree": 3, "disagree": 0}, "mean_difference": -0.08, "mean_absolute_difference_as_percent_of_the_mean_size": 15.5, "mean_absolute_difference_in_changes_between_members_as_percent_of_their_mean_size": 10.5}, "r²SCAN-D4 against ωB97M-V": {"on_each_member's_sign": {"agree": 3, "disagree": 0}, "on_each_pair's_order": {"agree": 3, "disagree": 0}, "mean_difference": -0.117, "mean_absolute_difference_as_percent_of_the_mean_size": 18.0, "mean_absolute_difference_in_changes_between_members_as_percent_of_their_mean_size": 6.2}, "B2GP-PLYP-D3(BJ) against ωB97M-V": {"on_each_member's_sign": {"agree": 3, "disagree": 0}, "on_each_pair's_order": {"agree": 3, "disagree": 0}, "mean_difference": -0.137, "mean_absolute_difference_as_percent_of_the_mean_size": 21.1, "mean_absolute_difference_in_changes_between_members_as_percent_of_their_mean_size": 11.7}}}]}